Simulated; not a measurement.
{"material": "amorphous Si₇₃Sc₁₉Ti₈ oxynitride with 6% N", "family": "silicate, aluminate and oxynitride glasses", "design": {"Al": 0, "Mg": 0, "Sr": 0, "La": 0, "Y": 0, "Sc": 19, "Ta": 0, "Ti": 8, "nitrogen": 6}, "nominal_atomic_percent": {"Si": 25.62, "Sc": 6.67, "Ti": 2.81, "O": 61.01, "N": 3.89}, "method": "One small cell of this glass, which a learned potential quenched from the melt. r²SCAN in the DFT code relaxed the atoms without spin, in a cell whose volume the potential had set, and HSE06 was run on the result. A gap lies between a cell's highest filled and lowest empty levels at Γ, so tail and defect states count. The formation energy is from the elements' crystals and O₂ and N₂ molecules, with no correction. The quench is many orders of magnitude faster than any real melt's, and the glass has no hydrogen or pores, so a deposited film may be denser or lighter. This composition may crystallise, unmix or lose nitrogen when it is really melted.", "check_against_measurements": "None of these values has been checked against measurements.", "atoms_in_the_cell": {"N": 3, "O": 47, "Sc": 5, "Si": 20, "Ti": 2}, "shows_crystalline_order": false, "formation_energy_ev_per_atom": -2.924, "r2scan_gap_ev": 3.751, "hse06_gap_ev": 4.948, "relaxation": {"converged": true, "steps": 5, "energy_change_ev": -0.115, "largest_force_left_ev_per_angstrom": 0.047}, "structure_from_the_learned_potential": {"cubic_cell_side_angstrom": 10.301, "positions_angstrom": {"N": [[9.498, 3.59, 6.809], [5.805, 7.695, 5.588], [3.424, 6.943, 7.371]], "O": [[0.287, 2.189, 4.959], [2.378, 7.545, 10.297], [0.668, 7.089, 7.338], [2.397, 0.442, 3.824], [4.746, 5.213, 5.619], [5.57, 6.171, 0.392], [6.87, 9.705, 8.976], [2.461, 1.471, 7.299], [1.361, 6.266, 2.126], [2.357, 10.047, 9.355], [4.562, 8.778, 9.94], [0.039, 1.737, 1.866], [7.614, 7.674, 1.198], [9.701, 9.304, 2.485], [7.362, 8.942, 3.829], [8.08, 0.6, 0.985], [8.757, 2.988, 0.086], [5.646, 7.181, 2.859], [6.074, 3.572, 4.056], [4.675, 9.35, 3.798], [9.546, 10.1, 4.85], [5.938, 6.525, 7.691], [7.288, 0.467, 6.498], [2.161, 9.224, 6.817], [9.665, 8.638, 9.891], [3.663, 3.621, 8.364], [1.971, 3.798, 6.3], [4.524, 1.175, 2.389], [4.43, 2.717, 6.011], [1.274, 3.203, 9.36], [5.799, 3.192, 1.417], [8.06, 2.706, 2.625], [9.563, 7.425, 4.194], [1.969, 7.221, 5.047], [8.068, 8.231, 7.327], [3.378, 2.704, 0.584], [9.327, 0.252, 7.879], [2.818, 5.182, 10.288], [7.981, 5.984, 5.98], [5.22, 1.06, 10.154], [0.366, 4.833, 4.558], [2.991, 9.483, 1.671], [0.267, 5.826, 9.999], [6.793, 3.781, 6.622], [8.424, 5.361, 8.375], [4.478, 10.237, 7.844], [7.229, 5.218, 2.256]], "Sc": [[9.81, 3.955, 9.135], [9.11, 1.349, 6.233], [9.589, 7.126, 8.645], [0.539, 0.791, 3.487], [4.318, 6.585, 9.31]], "Si": [[3.646, 10.262, 2.979], [5.335, 10.086, 9.205], [5.866, 8.303, 3.999], [7.064, 7.167, 6.608], [1.592, 6.182, 0.532], [6.511, 6.545, 1.624], [3.135, 2.899, 6.973], [6.793, 3.695, 2.601], [4.758, 2.036, 1.066], [2.982, 9.048, 0.147], [0.48, 3.646, 5.663], [7.883, 9.883, 7.69], [8.16, 4.635, 6.914], [8.85, 2.014, 1.347], [5.548, 3.797, 5.552], [2.747, 3.608, 9.733], [8.978, 8.906, 3.914], [4.741, 6.609, 6.438], [2.832, 10.299, 7.782], [2.028, 7.592, 6.662]], "Ti": [[8.651, 9.159, 0.913], [0.782, 6.459, 3.915]]}}, "structure_relaxed_by_dft": {"cubic_cell_side_angstrom": 10.301, "positions_angstrom": {"N": [[9.48, 3.582, 6.821], [5.818, 7.703, 5.591], [3.418, 6.956, 7.365]], "O": [[0.281, 2.226, 4.938], [2.409, 7.529, 10.279], [0.66, 7.109, 7.36], [2.412, 0.411, 3.839], [4.753, 5.231, 5.621], [5.55, 6.182, 0.411], [6.858, 9.712, 8.926], [2.451, 1.483, 7.306], [1.383, 6.3, 2.141], [2.372, 10.035, 9.351], [4.572, 8.765, 9.929], [0.033, 1.701, 1.845], [7.619, 7.64, 1.168], [9.726, 9.288, 2.475], [7.399, 8.93, 3.826], [8.077, 0.565, 0.965], [8.711, 2.974, 0.078], [5.676, 7.167, 2.873], [6.082, 3.574, 4.064], [4.695, 9.345, 3.796], [9.565, 10.127, 4.826], [5.932, 6.523, 7.689], [7.264, 0.425, 6.41], [2.135, 9.243, 6.797], [9.679, 8.678, 9.893], [3.644, 3.623, 8.38], [1.956, 3.809, 6.326], [4.531, 1.169, 2.391], [4.424, 2.734, 6.019], [1.251, 3.205, 9.393], [5.799, 3.185, 1.411], [8.056, 2.664, 2.626], [9.599, 7.446, 4.235], [1.978, 7.228, 5.048], [8.091, 8.23, 7.316], [3.372, 2.691, 0.588], [9.283, 0.303, 7.841], [2.812, 5.172, 0.003], [7.968, 5.982, 5.975], [5.214, 1.046, 10.149], [0.361, 4.866, 4.596], [3.003, 9.47, 1.665], [0.27, 5.841, 10.02], [6.788, 3.791, 6.634], [8.426, 5.369, 8.385], [4.465, 10.232, 7.827], [7.233, 5.184, 2.239]], "Sc": [[9.791, 3.954, 9.181], [9.045, 1.351, 6.189], [9.594, 7.127, 8.684], [0.56, 0.84, 3.491], [4.328, 6.576, 9.317]], "Si": [[3.65, 10.253, 2.978], [5.322, 10.078, 9.185], [5.9, 8.305, 4.001], [7.07, 7.17, 6.616], [1.603, 6.187, 0.556], [6.527, 6.528, 1.64], [3.13, 2.914, 6.979], [6.794, 3.666, 2.602], [4.758, 2.024, 1.062], [2.997, 9.039, 0.147], [0.465, 3.652, 5.682], [7.858, 9.89, 7.637], [8.164, 4.649, 6.922], [8.838, 1.979, 1.331], [5.547, 3.815, 5.564], [2.727, 3.598, 9.742], [9.014, 8.919, 3.911], [4.744, 6.622, 6.438], [2.826, 0.0, 7.778], [2.017, 7.609, 6.667]], "Ti": [[8.664, 9.142, 0.932], [0.786, 6.464, 3.932]]}}, "run_times": ["a learned potential's quench at 7 K/ps in LAMMPS, 4 melts to a run, 4 runs (399 atoms): 3,670 to 5,503 s each on 4 vCPUs (AMD EPYC).", "a learned potential's quench of 6 small cells in LAMMPS (80 atoms): 176 s on 4 vCPUs (AMD EPYC).", "r²SCAN relaxation, 6 runs (77 to 80 atoms): 37 to 107 s each on 16 vCPUs (AMD EPYC, Intel Xeon).", "r²SCAN single point, 6 runs (77 to 80 atoms): 6 to 16 s each on 16 vCPUs (AMD EPYC, Intel Xeon).", "HSE06 single point, 6 runs (77 to 80 atoms): 17 to 40 s each on 16 vCPUs (Intel Xeon)."]}